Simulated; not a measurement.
{"solid": "MoP4", "about": "A crystal that was tested as a rival to conductors in their atomic layer deposition. It may be unstable, or no solid at these temperatures. It was relaxed from a database's structure, with no shaking. No other forms were searched, so this needn't be the lowest or the usual one.", "method": "Plane-wave PAW DFT, with no Hubbard U or spin–orbit coupling. rev-vdW-DF2 made the structures, and the other functionals are single points on those. Each energy had a search for lower electronic states, and is extrapolated to no smearing. optB88-vdW is close kin to rev-vdW-DF2, so their agreement shows little, and RPBE has no dispersion, which leaves layered and molecular crystals strained or unbound. Every functional's thermal terms come from rev-vdW-DF2's harmonic phonons (by phonopy), at a fixed volume, with no electronic, magnetic or configurational entropy. Melting, sublimation and other changes of phase are ignored.", "lab_check": "This sort of solid hasn't been checked against measurements here.", "formation_in_eV_an_atom": {"from": "solid Mo and black phosphorus", "static_energy": {"rev-vdW-DF2": -0.364, "r²SCAN+rVV10": -0.409, "optB88-vdW": -0.345, "RPBE": -0.346}, "agreement_on_that": "The methods agree on the sign, and range over 0.06 eV an atom, or 17% of their mean.", "enthalpy_at_298_K": {"rev-vdW-DF2": -0.36, "r²SCAN+rVV10": -0.406, "optB88-vdW": -0.341, "RPBE": -0.342}, "free_energy_at_200_°C": {"rev-vdW-DF2": -0.334, "r²SCAN+rVV10": -0.38, "optB88-vdW": -0.315, "RPBE": -0.316}, "free_energy_at_300_°C": {"rev-vdW-DF2": -0.328, "r²SCAN+rVV10": -0.374, "optB88-vdW": -0.31, "RPBE": -0.311}, "free_energy_at_400_°C": {"rev-vdW-DF2": -0.322, "r²SCAN+rVV10": -0.368, "optB88-vdW": -0.304, "RPBE": -0.305}}, "in_rev-vdW-DF2": {"space_group": "C2/c (15)", "volume_in_Å³_an_atom": 16.35, "shortest_distances_in_Å": {"Mo–Mo": 3.204, "Mo–P": 2.392, "P–P": 2.21}, "structure": {"cell": {"a_Å": 6.202, "b_Å": 6.202, "c_Å": 5.844, "alpha": 98.73, "beta": 98.73, "gamma": 128.978}, "fractional_positions": "Mo 0.0587 0.9413 0.2500; Mo 0.9413 0.0587 0.7500; P 0.4991 0.0560 0.1897; P 0.9440 0.5009 0.3103; P 0.1848 0.3732 0.1827; P 0.6268 0.8152 0.3173; P 0.8152 0.6268 0.8173; P 0.3732 0.1848 0.6827; P 0.0560 0.4991 0.6897; P 0.5009 0.9440 0.8103"}, "phonons": {"atoms_in_the_supercell": 40, "highest_in_cm⁻¹_with_no_LO–TO_splitting": 516, "zero_point_energy_in_eV_an_atom": 0.058, "entropy_at_298_K_in_J/K_a_mole_of_formula_units": 96.6}}, "run_times": ["rev-vdW-DF2 relaxation of a crystal (10 atoms): 26 s on 16 vCPUs (AMD EPYC).", "rev-vdW-DF2 single point, with a search for lower electronic states (10 atoms): 35 s on 16 vCPUs (AMD EPYC).", "r²SCAN+rVV10 single point, with a search for lower electronic states (10 atoms): 43 s on 16 vCPUs (AMD EPYC).", "optB88-vdW single point, with a search for lower electronic states (10 atoms): 36 s on 16 vCPUs (AMD EPYC).", "RPBE single point, with a search for lower electronic states (10 atoms): 26 s on 16 vCPUs (AMD EPYC).", "rev-vdW-DF2 forces for phonopy's finite displacements, in the DFT code (40 atoms): 86 s on 16 vCPUs (AMD EPYC)."]}